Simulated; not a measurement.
{"formula": "MnFe3Te4", "space_group": "Cm", "property": "Bader charges", "method": {"name": "r²SCAN, with Bader's analysis of the density", "program": "our DFT code", "known_error": "In our tests on over 100 crystals, our DFT code's and VASP's mean charges of an element differed by 0.01 e in the median, and by about 0.3 e at most, in perchlorates, where our DFT code's match a calculation with all the electrons."}, "notes": ["Sites are numbered by element in the order of the structure's list, and are given only where an element's atoms differ by 0.05 e or more.", "A Bader charge is not an oxidation state: in a salt it's usually smaller, and in an alloy it also counts how the atoms share the space.", "Our own script averages the atoms' charges, and gives any maximum of the density on a bond between two like atoms of a non-metal or metalloid to those atoms.", "The values leave out spin–orbit coupling.", "The remaining notes are on the crystal's structure and ground state.", "r²SCAN's large moments can open a gap in a chalcogenide or pnictide of Fe, Co or Ni that is really a metal, as FeSe is, though a real gap may also be over twice as wide.", "r²SCAN can choose the wrong magnetic order, or give one to a crystal that really has none."], "caution": "The crystal's structure or ground state is in some doubt; see the notes after the results.", "structure": {"cell": {"a": 8.335, "b": 8.451, "c": 6.155, "beta": 91.94}, "sites": [["Mn", "2a", 0, 0, 0], ["Fe", "2a", 0.0187, 0, 0.5086], ["Fe", "4b", 0.2696, 0.2561, 0.0052], ["Te", "2a", 0.2694, 0, 0.2554], ["Te", "2a", 0.7511, 0, 0.2734], ["Te", "4b", 0.0135, 0.2598, 0.742]], "relaxed_in": "r²SCAN", "starting_structure": "a guess, made by putting other elements into a known structure and scaling its cell"}, "values": {"mean_charges_e": {"Mn": 0.76, "Fe": 0.66, "Te": -0.68}, "charges_of_unlike_sites_e": {"Te1": -0.73, "Te2": -0.67, "Te3": -0.67}, "mean_basin_volumes_Å3": {"Fe": 15.7, "Mn": 14.3, "Te": 38.8}}, "ground_state": {"method": "r²SCAN", "program": "our DFT code", "energy_above_hull_meV_per_atom": 102, "magnetic_order": "antiferromagnetic", "kind_of_order_is_decided_in_this_method": false}, "notes_on_the_results": {"notes": ["The remaining notes are on the crystal's structure and ground state.", "The crystal's relaxation began in space group P-43m with 8 atoms in the primitive cell, and didn't keep that symmetry.", "The magnetic order is undecided, since the states that were compared may fill their orbitals differently."]}, "run_times": {"this_property": ["Our DFT code, r²SCAN single point with Bader charges (16 atoms, 96 k-points, spin-polarised): 2.3 min on 16 vCPUs (AMD EPYC)."]}}